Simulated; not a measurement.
{"formula": "Ti5PtSb3", "space_group": "P6_3/mcm", "property": "orbital make-up of the electronic states", "method": {"name": "r²SCAN, with Löwdin's projections of the states", "program": "our DFT code", "known_error": "In our tests on 61 crystals, our DFT code and VASP agreed within 0.05 eV on a centre and 1 point on a share nine times in ten, but another choice of orbitals often changes a share by 10 to 60% of itself, and typically moves a centre by 0.1 eV, or by 0.3 for an early metal's d and 0.7 for a metal's p."}, "notes": ["Our DFT code projects the states on free atoms' orbitals, made orthogonal by Löwdin's method, and our own script averages over energy, so counts and shares are approximate.", "A shell's centre is the mean energy of the middle 80% of its filled states, over all its element's atoms, and its marks are the means around their 10% and 90% points. Its count includes its share of the bonds, so a formally empty shell has one too.", "Energies are from the Fermi level, and states are counted down to −12 eV, or −17 for Ti 3d, Sb 5s and Sb 5p. A shell may have gaps between its marks, so its centre is a mean and needn't be a level. Weight in a distant band can pull a mark far out, and the centre too.", "Densities of states are of both spins, and are converged to about 5%, except beside narrow peaks and in dips. Those at the Fermi level are averaged over about 0.1 eV, so beside a steep edge they take in its tail.", "The rest of the states lies in shells that aren't named, such as most elements' outer s, or in no orbital, as between the atoms. Most metals' empty p shells aren't projected on, so their neighbours' counts and shares take in part of that weight.", "These states are calculated without spin–orbit coupling, which would split Pt 5d and Sb 5p."], "structure": {"cell": {"a": 8.271, "c": 5.497}, "sites": [["Ti", "4d", "1/3", "2/3", 0], ["Ti", "6g", 0.2725, 0, 0.25], ["Pt", "2b", 0, 0, 0], ["Sb", "6g", 0.6145, 0, 0.25]], "relaxed_in": "r²SCAN", "starting_structure": "a guess, made by putting other elements into a known structure and scaling its cell"}, "values": {"filled_shells": {"Ti 3d": {"electrons_per_atom": 3.1, "centre_eV": -1.73, "lower_mark_eV": -5.0, "upper_mark_eV": -0.2}, "Pt 5d": {"electrons_per_atom": 8.9, "centre_eV": -3.96, "lower_mark_eV": -5.5, "upper_mark_eV": -1.7}, "Sb 5s": {"electrons_per_atom": 1.5, "centre_eV": -10.4, "lower_mark_eV": -11.5, "upper_mark_eV": -6.9}, "Sb 5p": {"electrons_per_atom": 3.7, "centre_eV": -3.87, "lower_mark_eV": -6.0, "upper_mark_eV": -1.6}}, "states_at_the_fermi_level_per_eV_per_atom": 0.59, "mean_states_per_eV_per_atom_in_ranges_from_the_fermi_level": {"−1.5 to 0 eV": 0.8, "−0.3 to 0 eV": 0.88, "0 to 0.3 eV": 0.4, "0 to 1.5 eV": 1.04}, "shares_at_the_fermi_level_percent": {"Ti 3d": 81, "Sb 5p": 5, "Pt 5d": 5, "Sb 5s": 1, "the rest": 8}, "states_at_the_fermi_level_per_eV_per_atom_of_its_element": {"Ti 3d": 0.87, "Pt 5d": 0.25, "Sb 5s": 0.012, "Sb 5p": 0.088}}, "ground_state": {"method": "r²SCAN", "program": "our DFT code", "energy_above_hull_meV_per_atom": 12, "magnetic_order": "none"}, "notes_on_the_results": {"notes": ["Within 1.5 eV of the Fermi level the density of states, per eV and atom and averaged over about 0.1 eV, is highest (1.91) at +1.25 eV. Within 1.5 eV of the Fermi level it is lowest (0.33) at +0.20 eV."]}, "run_times": {"this_property": ["Our DFT code, r²SCAN single point with density of states (18 atoms, 175 k-points, 972-point k-mesh for the density of states): 28 s on 16 vCPUs (AMD EPYC)."]}}